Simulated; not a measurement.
{"formula": "CaBi7Ti6O24", "space_group": "P1", "property": "orbital make-up of the electronic states", "method": {"name": "r²SCAN, with Löwdin's projections of the states", "program": "our DFT code", "known_error": "In our tests on 61 crystals, our DFT code and VASP agreed within 0.05 eV on a centre and 1 point on a share nine times in ten, but another choice of orbitals often changes a share by 10 to 60% of itself, and typically moves a centre by 0.1 eV, or by 0.3 for an early metal's d and 0.7 for a metal's p."}, "notes": ["Our DFT code projects the states on free atoms' orbitals, made orthogonal by Löwdin's method, and our own script averages over energy, so counts and shares are approximate.", "A shell's centre is the mean energy of the middle 80% of its filled states, over all its element's atoms, and its marks are the means around their 10% and 90% points. Its count includes its share of the bonds, so a formally empty shell has one too.", "What a shell has below the lowest energy that is counted, as in the 2s bands of N, O and F, is left out, so its count can be short.", "Energies are from the valence-band top, and states are counted down to −12 eV, or −17 for Bi 6s. A shell may have gaps between its marks, so its centre is a mean and needn't be a level. Weight in a distant band can pull a mark far out, and the centre too.", "The shares of the highest filled and the lowest empty state are means over any states that are degenerate with them. Those within 0.3 eV can differ, since a flatter band nearby can outweigh that state.", "The rest of the states lies in shells that aren't named, such as most elements' outer s, or in no orbital, as between the atoms. Most metals' empty p shells aren't projected on, so their neighbours' counts and shares take in part of that weight.", "The empty d shell of Ca is projected on for the shares, and not for the counts.", "The d shell of Ca is wide enough to take in part of the neighbours' states, so its weight in the filled states can be too high.", "These states are calculated without spin–orbit coupling, which would split Bi 6p.", "The remaining notes are on the crystal's structure and ground state.", "r²SCAN can choose the wrong magnetic order, or give one to a crystal that really has none."], "caution": "The crystal's structure or ground state is in some doubt; see the notes after the results.", "values": {"filled_shells": {"Bi 6s": {"electrons_per_atom": 1.7, "centre_eV": -8.39, "lower_mark_eV": -10.2, "upper_mark_eV": -1.2}, "Bi 6p": {"electrons_per_atom": 1.3, "centre_eV": -3.99, "lower_mark_eV": -5.3, "upper_mark_eV": -1.7}, "Ti 3d": {"electrons_per_atom": 2.0, "centre_eV": -3.49, "lower_mark_eV": -5.0, "upper_mark_eV": -1.7}, "O 2p": {"electrons_per_atom": 4.9, "centre_eV": -2.8, "lower_mark_eV": -5.0, "upper_mark_eV": -1.1}}, "shares_within_0.3_eV_of_the_valence_band_top_percent": {"O 2p": 72, "Bi 6s": 19, "Ti 3d": 4, "Bi 6p": 2, "the rest": 3}, "shares_within_0.3_eV_of_the_conduction_band_bottom_percent": {"O 2p": 69, "Bi 6s": 19, "Ti 3d": 7, "Bi 6p": 1, "the rest": 3}, "shares_of_the_highest_filled_state_percent": {"O 2p": 70, "Bi 6s": 24, "Ti 3d": 3, "Bi 6p": 2, "the rest": 2}, "shares_of_the_lowest_empty_state_percent": {"O 2p": 67, "Bi 6s": 20, "Ti 3d": 8, "Bi 6p": 1, "Ca 3d": 1, "the rest": 3}, "other_spins_edge_below_the_valence_band_top_eV": 0.44, "other_spins_edge_above_the_conduction_band_bottom_eV": 2.22, "top_and_bottom_have_opposite_spins": true}, "structure": {"cell": {"a": 5.364, "b": 5.423, "c": 16.91, "alpha": 99.22, "beta": 90.02, "gamma": 89.84}, "sites": [["Ca", "1a", -0.0047, -0.0007, -0.0008], ["Bi", "1a", 0.0006, 0.1613, 0.2616], ["Bi", "1a", 0.0298, 0.3049, 0.5589], ["Bi", "1a", 0.4972, 0.8056, 0.5588], ["Bi", "1a", 0.5259, 0.5089, 0.9928], ["Bi", "1a", 0.5232, 0.6638, 0.2613], ["Bi", "1a", 0.5367, 0.3996, 0.7137], ["Bi", "1a", 0.9917, 0.8965, 0.7126], ["Ti", "1a", 0.0186, 0.6785, 0.3873], ["Ti", "1a", 0.021, 0.3992, 0.8744], ["Ti", "1a", 0.0219, 0.535, 0.1185], ["Ti", "1a", 0.4959, 0.9074, 0.875], ["Ti", "1a", 0.4968, 0.0351, 0.1177], ["Ti", "1a", 0.5078, 0.1796, 0.3876], ["O", "1a", 0.0536, 0.7311, 0.4901], ["O", "1a", 0.1128, 0.4319, 0.0045], ["O", "1a", 0.2028, 0.0837, 0.8726], ["O", "1a", 0.2042, 0.2142, 0.1338], ["O", "1a", 0.2531, 0.9118, 0.3503], ["O", "1a", 0.2549, 0.0791, 0.6317], ["O", "1a", 0.2707, 0.5799, 0.6317], ["O", "1a", 0.2752, 0.4123, 0.3501], ["O", "1a", 0.3049, 0.7234, 0.1384], ["O", "1a", 0.3165, 0.5821, 0.8736], ["O", "1a", 0.4244, 0.9135, 0.0042], ["O", "1a", 0.4712, 0.2297, 0.4905], ["O", "1a", 0.5832, 0.8394, 0.7706], ["O", "1a", 0.5849, 0.0545, 0.2311], ["O", "1a", 0.7381, 0.8813, 0.3658], ["O", "1a", 0.7152, 0.1869, 0.9111], ["O", "1a", 0.7121, 0.2815, 0.0914], ["O", "1a", 0.7558, 0.0777, 0.6319], ["O", "1a", 0.77, 0.5782, 0.6321], ["O", "1a", 0.7941, 0.675, 0.9124], ["O", "1a", 0.7897, 0.3803, 0.3672], ["O", "1a", 0.7963, 0.7727, 0.0937], ["O", "1a", 0.9401, 0.5485, 0.2323], ["O", "1a", 0.9425, 0.343, 0.7694]], "relaxed_in": "r²SCAN", "starting_structure": "a guess, made by putting other elements into another crystal's structure, and relaxing or resizing it with learned potentials"}, "ground_state": {"method": "r²SCAN", "program": "our DFT code", "energy_above_hull_meV_per_atom": 15, "magnetic_order": "ferromagnetic", "kind_of_order_is_decided_in_this_method": false}, "notes_on_the_results": {"notes": ["The remaining notes are on the crystal's structure and ground state.", "The magnetic order is undecided, since the lowest states are too close to rank with confidence.", "The gap depends on the order: in r²SCAN and on the same k-points, another state, with opposed spins and no net moment, has a gap that is 0.18 eV wider.", "The ground state's band edges weren't searched for again with spin–orbit coupling, so its gap with that may be too wide.", "In r²SCAN, a gap as narrow as this crystal's is often half the real one, or less."]}, "run_times": {"this_property": ["Our DFT code, r²SCAN single point with density of states, 2 runs (38 atoms, 108 k-points, 484-point k-mesh for the density of states, spin-polarised): 16 to 21 min each on 16 vCPUs (AMD EPYC).", "Of these, the runs added for the analysis of the shells (methods run: r²SCAN) used 5.5 vCPU-hours.", "Of these, the runs added for the analysis of the band edges (methods run: r²SCAN) used 4.3 vCPU-hours.", "A calculation may also rest on runs that weren't added for it."]}}